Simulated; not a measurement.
{"formula": "Sc2TiPd5", "space_group": "Pbam", "property": "orbital make-up of the electronic states", "method": {"name": "r²SCAN, with Löwdin's projections of the states", "program": "our DFT code", "known_error": "In our tests on 61 crystals, our DFT code and VASP agreed within 0.05 eV on a centre and 1 point on a share nine times in ten, but another choice of orbitals often changes a share by 10 to 60% of itself, and typically moves a centre by 0.1 eV, or by 0.3 for an early metal's d and 0.7 for a metal's p."}, "notes": ["Our DFT code projects the states on free atoms' orbitals, made orthogonal by Löwdin's method, and our own script averages over energy, so counts and shares are approximate.", "A shell's centre is the mean energy of the middle 80% of its filled states, over all its element's atoms, and its marks are the means around their 10% and 90% points. Its count includes its share of the bonds, so a formally empty shell has one too.", "Energies are from the Fermi level, and states are counted down to −12 eV, or −17 for Sc 3d and Ti 3d. A shell may have gaps between its marks, so its centre is a mean and needn't be a level. Weight in a distant band can pull a mark far out, and the centre too.", "Densities of states are of both spins, and are converged to about 5%, except beside narrow peaks and in dips. Those at the Fermi level are averaged over about 0.1 eV, so beside a steep edge they take in its tail.", "The rest of the states lies in shells that aren't named, such as most elements' outer s, or in no orbital, as between the atoms. Most metals' empty p shells aren't projected on, so their neighbours' counts and shares take in part of that weight.", "The d shell of Sc is wide enough to take in part of the neighbours' states, so its weight in the filled states and at the Fermi level can be too high."], "values": {"filled_shells": {"Sc 3d": {"electrons_per_atom": 1.7, "centre_eV": -2.87, "lower_mark_eV": -5.0, "upper_mark_eV": -0.4}, "Ti 3d": {"electrons_per_atom": 2.7, "centre_eV": -2.29, "lower_mark_eV": -4.8, "upper_mark_eV": -0.2}, "Pd 4d": {"electrons_per_atom": 9.3, "centre_eV": -3.62, "lower_mark_eV": -4.9, "upper_mark_eV": -2.1}}, "states_at_the_fermi_level_per_eV_per_atom": 0.65, "mean_states_per_eV_per_atom_in_ranges_from_the_fermi_level": {"−1.5 to 0 eV": 0.43, "−0.3 to 0 eV": 0.63, "0 to 0.3 eV": 0.69, "0 to 1.5 eV": 0.84}, "shares_at_the_fermi_level_percent": {"Ti 3d": 34, "Pd 4d": 22, "Sc 3d": 18, "the rest": 26}, "states_at_the_fermi_level_per_eV_per_atom_of_its_element": {"Sc 3d": 0.46, "Ti 3d": 1.79, "Pd 4d": 0.23}}, "structure": {"cell": {"a": 5.558, "b": 10.914, "c": 4.281}, "sites": [["Sc", "4g", 0.1641, 0.3558, 0], ["Ti", "2b", 0, 0, 0.5], ["Pd", "2d", 0, 0.5, 0.5], ["Pd", "4g", 0.1733, 0.1031, 0], ["Pd", "4h", 0.094, 0.7557, 0.5]], "relaxed_in": "r²SCAN", "starting_structure": "a guess, made by putting other elements into another crystal's structure, and relaxing or resizing it with learned potentials"}, "ground_state": {"method": "r²SCAN", "program": "our DFT code", "energy_above_hull_meV_per_atom": 7, "magnetic_order": "none"}, "notes_on_the_results": {"notes": ["Within 1.5 eV of the Fermi level the density of states, per eV and atom and averaged over about 0.1 eV, is highest (1.20) at +0.80 eV. Within 1.5 eV of the Fermi level it is lowest (0.26) at −1.00 eV."]}, "run_times": {"this_property": ["Our DFT code, r²SCAN single point with density of states (16 atoms, 224 k-points, 1,080-point k-mesh for the density of states): 55 s on 16 vCPUs (AMD EPYC)."]}}